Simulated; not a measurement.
{"formula": "Ca2SnSe4", "space_group": "Pnma", "property": "band gap", "method": {"name": "HSE06, without phonons or spin–orbit coupling, but for the values that name the coupling", "program": "dft", "known_error": "In our tests on 150 semiconductors to which it gave 1 to 4 eV, HSE06 missed the measured gap by 0.3 eV on average, and was up to about 1 eV too narrow in ionic ones."}, "notes": ["The change that spin–orbit coupling makes to the gap is from HSE06 made self-consistent with it.", "HSE06's band edges weren't searched for again with the coupling, so its gap with that may really be narrower.", "In our tests on 16 gaps under 4 eV, HSE06 with the coupling was 0.2 eV narrower than measured on average, and it can be 1 eV narrower in an ionic crystal.", "Coordinates of k are in the reciprocal axes of the conventional cell."], "caution": "The crystal's structure or ground state is in some doubt; see the notes after the results.", "structure": {"cell": {"a": 14.447, "b": 8.51, "c": 6.826}, "sites": [["Ca", "4a", 0, 0, 0], ["Ca", "4c", 0.2292, 0.25, 0.4889], ["Sn", "4c", 0.4084, 0.25, 0.9095], ["Se", "4c", 0.0688, 0.25, 0.7446], ["Se", "4c", 0.4072, 0.25, 0.2755], ["Se", "8d", 0.1709, 0.519, 0.2432]], "relaxed_in": "r²SCAN+rVV10", "starting_structure": "a guess, made by putting other elements into another crystal's structure, and relaxing or resizing it with learned potentials"}, "values": {"band_gap_eV": 2.65, "gap_type": "direct", "valence_top_at": "Γ", "conduction_bottom_at": "Γ", "least_direct_gap_eV": 2.65, "band_gap_with_spin_orbit_eV": 2.53, "least_direct_gap_with_spin_orbit_eV": 2.53}, "ground_state": {"method": "r²SCAN+rVV10", "program": "dft", "energy_above_hull_meV_per_atom": 37, "band_gap_eV": 2.09, "band_gap_with_spin_orbit_eV": 1.98, "magnetic_order": "none"}, "notes_on_the_results": {"notes": ["The conduction bands are as low at a point near k = (0, 0, 0.39), to within 0.01 eV.", "The remaining notes are on the crystal's structure and ground state.", "The ground state's band edges weren't searched for again with spin–orbit coupling, so its gap with that may be too wide."]}, "run_times": {"this_property": ["HSE06 single point with band energies (28 atoms, 12 k-points, bands at 7 k-points): 32 s on 32 vCPUs (AMD EPYC).", "HSE06 single point with band energies (28 atoms, 4 k-points, bands at 1 k-point): 22 s on 16 vCPUs (AMD EPYC).", "HSE06+SOC single point with band energies (28 atoms, 4 k-points, bands at 1 k-point): 79 s on 32 vCPUs (AMD EPYC).", "Together these used 65 vCPU-minutes."]}}